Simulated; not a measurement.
{"formula": "V6MnIn", "space_group": "Pm-3", "property": "magnetic ground state among collinear orders", "method": {"name": "r²SCAN", "program": "dft", "known_error": "On metals of V to Ni other than oxides and halides in our tests, it told rightly whether a magnet has a net moment or is an antiferromagnet in 82 of 96, made strong magnets' net moments 14% too large on average, and gave moments to 13 of 22 that have no magnetic order. Its competing phases and elements may have used any of our builds. Put on one zero, their energies agreed within 0.13 meV per atom in nine of ten, but about one magnetic run in fifty ended in another state."}, "notes": ["The moments are spins alone, and a site's is that within a sphere whose radius is about 0.4 of its atom's shortest bond.", "Moments that are too large can reverse the polarisation's sign, as they do in iron.", "In our tests r²SCAN made most magnetic metals' net moments too large, a few by over half. A weak moment can be several times too large, and even a large one may not be real."], "caution": "Some of these results are doubtful; see the notes after them.", "values": {"magnetic_order": "ferrimagnetic", "kind_of_order_is_decided_in_this_method": true, "net_moment_μB_per_formula_unit": 0.37, "magnetisation_T": 0.038, "site_moments_μB": {"V": 0.41, "Mn": -2.89}, "spin_polarisation_at_fermi_level_percent": -1, "list_of_orders": [{"order": "parallel spins on Mn with V opposed", "energy_meV_per_magnetic_atom": 0}, {"order": "spins opposed in 1/3 of the Mn–Mn pairs at 4.83 Å", "energy_meV_per_magnetic_atom": 184}, {"order": "spins opposed in all of the Mn–Mn pairs at 4.83 Å", "energy_meV_per_magnetic_atom": 264}, {"order": "no moments", "energy_meV_per_magnetic_atom": 421}]}, "structure": {"cell": {"a": 4.833}, "sites": [["V", "6f", 0.2363, 0, 0.5], ["Mn", "1a", 0, 0, 0], ["In", "1b", 0.5, 0.5, 0.5]], "relaxed_in": "r²SCAN", "starting_structure": "a guess, made by putting other elements into a known structure and scaling its cell"}, "ground_state": {"method": "r²SCAN", "program": "dft", "energy_above_hull_meV_per_atom": 95}, "notes_on_the_results": {"notes": ["By their coarse meshes of k-points, the list's energies can be several meV off.", "The polarisation is averaged over about 0.1 eV, and is negative since it favours the minority spin.", "This is the lowest state found from 12 collinear starts. The list's distances and energies, per Mn, are from rougher runs with fewer k-points, on the structure relaxed from parallel spins. With the two compared states relaxed and with the full k-points, the best other state whose large spins aren't parallel lies 175 meV per Mn higher."]}}